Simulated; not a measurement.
{"material": "P6₃mc GaN(11-20) on Cmc2₁ Ca₃Ti₂O₇(100)", "family": "junctions of semiconductors and insulators", "design": {"substrate": "Ca3Ti2O7", "film": "GaN", "fit": 1}, "method": "One abrupt interface between two stoichiometric slabs in vacuum, at 0 K, with the film strained to the substrate. Indices are on the axes of each space group's standard setting. Each crystal was relaxed beforehand in r²SCAN+rVV10 in VASP. The learned potential PET-MAD ranked its faces and endings, and with D3 chose the arrangement, and but for magnetic metals and some other magnets set the film's thinning and inner displacements and each slab's far face, which DFT holds as they are. r²SCAN+rVV10 in our DFT code (PAW, 480 eV, dipole correction) relaxed up to 6 Å on each side of the interface, and the same atoms of each slab alone, for up to three pairs of endings. The values are those of the pair with the highest work of separation less the cost of its two cuts, which is the potential's less what the bare slabs gain in DFT. Band edges are those of the unstrained bulk crystals in HSE06, plus any spin–orbit shift from r²SCAN in VASP, lined up by the atoms' potentials in each slab's middle, and followed to the interface along any field there.", "check_against_measurements": {"summary": "The valence offsets were compared with published measurements on 103 pairs, whatever face was measured, and the conduction offsets on 40, many of them derived from measured gaps. They were 0.91 and 0.93 eV off (root mean square). Half of the valence offsets were within 0.38 eV, but 19 missed by over 1 eV, and the worst by 3.9 eV. Sorted afterwards, those with a face that is said to be made neutral by a partly filled plane, or with a warning of a field, did no better than predicting no change, and those with a gap of over 6 eV were about 1.2 eV off. The work and the dipole are unchecked. About a fifth of the library was added after this comparison: most of its magnets, ordered alloys and semimetals, every crystal of over 24 atoms, and those with Pr, Nd or a noble gas.", "properties": {"valence offset": {"bar": "missed, with a mean error in a change of 0.92 eV, against a bar of 0.35 and 1.76 for predicting no change", "least_change_taken_as_resolved": "0.95 eV"}, "conduction offset": {"bar": "missed, with a mean error in a change of 0.70 eV, against a bar of 0.35 and 1.42 for predicting no change", "least_change_taken_as_resolved": "0.95 eV"}}}, "known_limit": "Our DFT code often warns that a k-mesh, which is shifted off Γ, lacks the crystal's symmetry. For 107 bulk crystals with that warning, the HSE06 gaps were within 0.1 eV of VASP's. Its effect on the slabs is untested.", "warnings": ["Nothing tests how far the two crystals would react in time, or whether this interface could be grown. Other faces, endings or oxygen contents can give very different values."], "substrate": {"formula": "Ca3Ti2O7", "space_group": "Cmc2_1", "lattice_lengths_A": [19.41, 5.4, 5.436], "face": "(100)", "cells_in_the_ending": 1, "outer_planes_before_relaxing": "Ca₂O₂, Ti₂O₂ at 1.8 Å, O₂ at 2.2 Å", "on_the_relaxed_bare_face": "each element's outermost atom lies at a depth of 0.0 Å for O, 0.2 Å for Ca and 1.9 Å for Ti", "hse06_gap_eV": 4.03, "r2scan_rvv10_gap_without_spin_orbit_coupling_eV": 2.87, "spin_orbit_coupling_included": false, "bare_ionisation_energy_eV": 5.38, "bare_electron_affinity_eV": 1.35}, "film": {"formula": "GaN", "space_group": "P6_3mc", "lattice_lengths_A": [3.182, 3.182, 5.183], "face": "(11-20)", "cells_in_the_ending": 1, "outer_planes_before_relaxing": "Ga₂N₂, Ga₂N₂ at 1.6 Å", "on_the_relaxed_bare_face": "each element's outermost atom lies at a depth of 0.0 Å for N and 0.2 Å for Ga", "note": "The lattice lengths are the unstrained crystal's, and the bare levels the strained film's.", "hse06_gap_eV": 3.2, "r2scan_rvv10_gap_without_spin_orbit_coupling_eV": 2.32, "spin_orbit_coupling_included": true, "bare_ionisation_energy_eV": 6.66, "bare_electron_affinity_eV": 3.46}, "fit": "1 cell of GaN(11-20) on 1 of Ca₃Ti₂O₇(100), with [0001] along [010], in 29.4 Å² and 96 atoms; the film is strained by +4.2% and −1.4% in the plane and −0.4% along its normal", "values": {"valence_offset_eV": 2.2, "conduction_offset_eV": 1.37, "work_of_separation_J_per_m2": 2.39, "shortest_distance_across_A": 2.0, "interface_dipole_eV": 3.47, "alignment": "staggered (type II), with the lower conduction edge in Ca₃Ti₂O₇ and the higher valence edge in GaN"}, "standard_errors": {}, "definitions": {"valence_offset_eV": "The film's valence edge less the substrate's.", "conduction_offset_eV": "The film's conduction edge less the substrate's.", "work_of_separation_J_per_m2": "The energy to part the interface into two relaxed slabs, with the film still strained.", "shortest_distance_across_A": "The shortest distance between an atom of the substrate and one of the film.", "interface_dipole_eV": "How far joining raises the film's levels against the substrate's, from where a common vacuum level puts them."}, "search": ["the learned potential PET-MAD, with D3's dispersion, relaxed 32 placings, and has a work of separation of 2.39 J/m² for this one", "Ca₃Ti₂O₇ ends, before relaxing and in one cell of its face, in Ca₂O₂, Ti₂O₂ at 1.8 Å, O₂ at 2.2 Å", "GaN ends, before relaxing and in one cell of its face, in Ga₂N₂, Ga₂N₂ at 1.6 Å"], "other_endings": [], "bonding": "shortest distance across 2.00 Å (Ga–O, the film's atom first); contacts within 1.17 times their covalent radii and 0.7 Å of both atoms' shortest: Ga–O 6.8 per nm² at 2.00–2.01 Å, N–Ca 6.8 per nm² at 2.26 Å", "structure": {"cell_A": [[5.4, 0.0, 0.0], [0.0, 5.436, 0.0], [0.0, 0.0, 50.4]], "symbols": "O O Ca Ca O O Ti Ti O O Ca Ca O O O O Ti Ti O O Ca Ca O O O O Ca Ca O O Ti Ti O O Ca Ca O O O O Ti Ti O O Ca Ca O O Ga Ga N N Ga Ga N N Ga Ga N N Ga Ga N N Ga Ga N N Ga Ga N N Ga Ga N N Ga Ga N N Ga Ga N N Ga Ga N N Ga Ga N N Ga Ga N N", "substrate_atoms": 48, "positions_from_the_learned_potential_A": [[1.7, 2.78, 6.95], [3.7, 0.07, 6.95], [1.46, 0.46, 7.16], [3.95, 3.18, 7.16], [0.25, 4.52, 8.57], [5.15, 1.8, 8.57], [1.35, 2.98, 8.8], [4.05, 0.26, 8.8], [2.46, 1.29, 9.1], [2.95, 4.01, 9.1], [4.04, 2.73, 10.77], [1.36, 0.01, 10.77], [4.43, 0.29, 10.75], [0.97, 3.01, 10.75], [2.91, 4.06, 12.38], [2.49, 1.34, 12.38], [4.05, 0.23, 12.67], [1.35, 2.95, 12.67], [5.19, 1.77, 12.91], [0.21, 4.49, 12.91], [4.01, 3.12, 14.38], [1.39, 0.41, 14.38], [3.71, 0.1, 14.58], [1.69, 2.82, 14.58], [4.39, 2.82, 16.61], [1.01, 0.1, 16.61], [4.09, 0.41, 16.8], [1.31, 3.12, 16.8], [2.91, 4.49, 18.28], [2.49, 1.77, 18.28], [4.05, 2.95, 18.52], [1.35, 0.23, 18.52], [5.19, 1.34, 18.81], [0.21, 4.06, 18.81], [1.31, 2.71, 20.44], [4.06, 0.03, 20.44], [1.71, 0.25, 20.45], [3.69, 3.05, 20.45], [0.2, 4.08, 22.17], [5.22, 1.38, 22.1], [1.34, 0.16, 22.36], [3.97, 2.92, 22.35], [2.52, 1.75, 22.46], [2.9, 4.47, 22.6], [1.19, 2.8, 24.03], [4.04, 0.42, 24.06], [1.19, 0.36, 24.29], [4.26, 2.75, 24.32], [3.64, 0.85, 43.24], [0.94, 2.28, 43.24], [1.82, 0.66, 43.45], [4.52, 2.47, 43.45], [3.78, 3.39, 41.93], [1.08, 5.17, 41.93], [1.78, 3.37, 41.9], [4.49, 5.19, 41.9], [3.77, 0.66, 40.28], [1.07, 2.46, 40.28], [1.77, 0.64, 40.31], [4.47, 2.48, 40.31], [3.78, 3.37, 38.72], [1.08, 5.19, 38.72], [1.78, 3.37, 38.72], [4.48, 5.19, 38.72], [3.78, 0.66, 37.14], [1.08, 2.47, 37.14], [1.78, 0.65, 37.14], [4.48, 2.47, 37.14], [3.78, 3.37, 35.55], [1.08, 5.19, 35.55], [1.78, 3.37, 35.55], [4.48, 5.19, 35.55], [3.78, 0.66, 33.97], [1.08, 2.47, 33.97], [1.78, 0.65, 33.97], [4.48, 2.47, 33.97], [3.78, 3.37, 32.38], [1.08, 5.19, 32.38], [1.78, 3.37, 32.38], [4.48, 5.19, 32.38], [3.78, 0.66, 30.81], [1.08, 2.47, 30.8], [1.78, 0.66, 30.81], [4.48, 2.47, 30.8], [3.78, 3.37, 29.22], [1.08, 5.19, 29.22], [1.78, 3.37, 29.23], [4.48, 5.19, 29.25], [3.78, 0.64, 27.65], [1.09, 2.48, 27.63], [1.78, 0.67, 27.63], [4.49, 2.44, 27.63], [3.74, 3.41, 26.12], [1.01, 5.14, 26.15], [1.82, 3.41, 26.12], [4.49, 5.14, 26.16]], "relaxed_positions_A": [[1.7, 2.78, 6.95], [3.7, 0.07, 6.95], [1.46, 0.46, 7.16], [3.95, 3.18, 7.16], [0.25, 4.52, 8.57], [5.15, 1.8, 8.57], [1.35, 2.98, 8.8], [4.05, 0.26, 8.8], [2.46, 1.29, 9.1], [2.95, 4.01, 9.1], [4.04, 2.73, 10.77], [1.36, 0.01, 10.77], [4.43, 0.29, 10.75], [0.97, 3.01, 10.75], [2.91, 4.06, 12.38], [2.49, 1.34, 12.38], [4.05, 0.23, 12.67], [1.35, 2.95, 12.67], [5.19, 1.77, 12.91], [0.21, 4.49, 12.91], [4.01, 3.12, 14.38], [1.39, 0.41, 14.38], [3.71, 0.1, 14.58], [1.69, 2.82, 14.58], [4.39, 2.82, 16.61], [1.01, 0.1, 16.61], [4.09, 0.41, 16.8], [1.31, 3.12, 16.8], [2.91, 4.49, 18.28], [2.49, 1.77, 18.28], [4.05, 2.95, 18.52], [1.35, 0.23, 18.52], [5.19, 1.34, 18.81], [0.21, 4.06, 18.81], [1.31, 2.71, 20.45], [4.06, 0.02, 20.45], [1.71, 0.25, 20.44], [3.7, 3.04, 20.44], [0.22, 4.07, 22.17], [5.21, 1.37, 22.11], [1.34, 0.15, 22.36], [3.97, 2.92, 22.36], [2.51, 1.77, 22.45], [2.92, 4.49, 22.57], [1.19, 2.79, 24.04], [4.03, 0.42, 24.07], [1.21, 0.35, 24.29], [4.25, 2.75, 24.32], [3.65, 0.85, 43.26], [0.94, 2.27, 43.26], [1.82, 0.65, 43.47], [4.52, 2.47, 43.47], [3.79, 3.39, 41.95], [1.09, 5.16, 41.95], [1.79, 3.36, 41.92], [4.49, 5.19, 41.92], [3.78, 0.66, 40.3], [1.08, 2.46, 40.3], [1.78, 0.64, 40.33], [4.48, 2.48, 40.33], [3.78, 3.37, 38.74], [1.08, 5.18, 38.74], [1.79, 3.37, 38.74], [4.49, 5.19, 38.74], [3.78, 0.65, 37.16], [1.08, 2.47, 37.15], [1.79, 0.65, 37.15], [4.49, 2.47, 37.16], [3.78, 3.37, 35.57], [1.08, 5.18, 35.57], [1.79, 3.37, 35.57], [4.49, 5.19, 35.57], [3.78, 0.65, 33.98], [1.08, 2.47, 33.98], [1.79, 0.65, 33.98], [4.49, 2.47, 33.98], [3.78, 3.37, 32.4], [1.08, 5.18, 32.4], [1.79, 3.37, 32.4], [4.49, 5.19, 32.4], [3.78, 0.65, 30.83], [1.08, 2.47, 30.82], [1.78, 0.65, 30.82], [4.48, 2.47, 30.82], [3.78, 3.37, 29.24], [1.08, 5.19, 29.24], [1.78, 3.37, 29.24], [4.48, 5.18, 29.26], [3.78, 0.64, 27.67], [1.09, 2.48, 27.65], [1.79, 0.67, 27.64], [4.49, 2.44, 27.64], [3.73, 3.41, 26.15], [1.01, 5.13, 26.16], [1.82, 3.4, 26.13], [4.5, 5.14, 26.17]], "largest_force_eV_per_A": 0.013}, "run_times": ["structure search with the learned potential PET-MAD and D3 (96 atoms): 200 s on 16 vCPUs (AMD EPYC).", "r²SCAN+rVV10 potentials and edges of a bulk crystal in our DFT code, 2 runs (4 to 24 atoms): 6 to 9 s each on 16 vCPUs (AMD EPYC, Intel Xeon).", "HSE06 band edges of a bulk crystal in our DFT code (24 atoms): 19 s on 60 vCPUs (AMD EPYC).", "HSE06 band edges of a bulk crystal in our DFT code (4 atoms): 9 s on 16 vCPUs (Intel Xeon).", "r²SCAN+rVV10 relaxation of a slab in our DFT code, 3 runs (48 to 96 atoms): 56 to 522 s each on 16 vCPUs (AMD EPYC, Intel Xeon).", "r²SCAN+rVV10 single point of a slab in our DFT code, 3 runs (48 to 96 atoms): 22 to 86 s each on 16 vCPUs (AMD EPYC)."]}